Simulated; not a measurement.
{"formula": "CsCdCmTe3", "space_group": "Cmcm", "property": "magnetic ordering temperature, exchange couplings and magnons", "method": {"name": "r²SCAN+rVV10 fit to collinear orders' energies, with a classical Monte Carlo", "program": "The DFT code and UppASD 6.0.2", "known_error": "Our tests had too few crystals with such spins to give its error."}, "notes": ["The couplings are from the energies of collinear orders, with the relaxed crystal held. 12 runs were made, in cells of up to 24 atoms. The k-meshes have 12 to 24 points.", "The Curie–Weiss temperature is much rougher than an ordering temperature, and can have the wrong sign where couplings compete.", "With the same couplings, quantum spins S would have mean-field and Curie–Weiss temperatures (S + 1)/S times as large as these classical ones.", "The remaining notes are on the crystal's structure and ground state.", "Nearly all the compounds of Cm from which the hull is built are copies of like elements' compounds, so a missing competing phase is likelier than usual.", "The gap in r²SCAN+rVV10 is typically 20 to 30% too narrow, by our tests.", "With spin–orbit coupling a gap in r²SCAN+rVV10 is usually too narrow, so it needn't be nearer the real one than the gap without.", "r²SCAN+rVV10 can choose the wrong magnetic order, or give one to a crystal that really has none."], "caution": "Some of these results are doubtful; see the notes after them.", "values": {"neel_temperature_K": null}, "structure": {"cell": {"a": 4.55, "b": 16.683, "c": 11.915}, "sites": [["Cs", "4c", 0, 0.2524, 0.25], ["Cd", "4c", 0, 0.5408, 0.25], ["Cm", "4a", 0, 0, 0], ["Te", "4c", 0, 0.9358, 0.25], ["Te", "8f", 0, 0.3734, 0.5486]], "relaxed_in": "r²SCAN+rVV10", "starting_structure": "a guess, made by putting other elements into another crystal's structure, with its cell estimated from like compounds, by learned potentials and a fit to DFT's volumes"}, "ground_state": {"method": "r²SCAN+rVV10", "program": "dft", "energy_above_hull_meV_per_atom": 0, "magnetic_order": "antiferromagnetic"}, "notes_on_the_results": {"notes": ["The fit is too poor for any of the figures below to be given as a value. Such a misfit comes from couplings of more than two spins, from orbitals that are filled differently in different orders, or from longer couplings than could be fitted.", "They are fitted to E = −Σ J e·e over pairs of unit vectors, so a positive J favours parallel spins. There are 4 couplings, out to 8.6 Å, which take in those of longer bonds. Of the couplings, 2 are too small to tell from none, and taken as none. The model lacks a coupling between spins two steps apart along a row of neighbours, at 9.1 Å, which no order in a merely doubled cell can show. The fit misses the energies by 0.32 meV per spin, where those energies span 5.3 meV per spin. The spins are Cm 7.0 μB, by the orders' net moments. Spin–orbit coupling is left out, and the functional describes the f moments of Cm badly, so what follows may be far from the truth.", "The chief couplings in meV, each with the first atom's number of such neighbours and how their spins lie: Cm–Cm −1.68 (2 at 4.55 Å, opposed), −0.87 (2 at 5.96 Å, opposed).", "All of one atom's couplings add up to: Cm +5.10 meV. In such a sum each counts as positive where it favours this order. In the model, parallel spins lie 5.1 meV per spin above this order, with the structure held.", "In the model this order is stable against every small turn, so no spiral, canting or other order lies lower.", "In a classical Monte Carlo (UppASD) it orders at 7.9 K, against 20 K in mean field. In one direction its order has next to no stiffness, since its layers or chains are hardly coupled or since couplings cancel, and a lone layer or chain of such spins never quite orders. So the Monte Carlo's figure is only an estimate: the temperature at which the order spreads across the finite sample that was simulated, or across one of its layers. Whether and where the real crystal orders would depend on its anisotropy and on quantum fluctuations, which are left out. The Curie–Weiss temperature is −20 K for these classical spins.", "Magnons, by UppASD's linear spin-wave theory without anisotropy: their band is 1.5 meV wide, and long waves travel at 0.82 km/s in the fastest direction. The long waves' speed in the slowest direction couldn't be settled.", "The remaining notes are on the crystal's structure and ground state.", "The ground state's band edges weren't searched for again with spin–orbit coupling, so its gap with that may be too wide."]}, "run_times": {"this_property": ["r²SCAN+rVV10 single point, 10 runs (24 atoms, spin-polarised): from 57 s to 3.6 min (both of those: 12 k-points) on 16 vCPUs (Intel Xeon), summing to 21 min.", "r²SCAN+rVV10 single point, 2 runs (12 atoms, 24 k-points, spin-polarised): 2.7 to 2.9 min each on 4 vCPUs (Intel Xeon).", "UppASD, classical Heisenberg Monte Carlo temperature scan with the model's ground state and spin waves (4 spins and 8 couplings per cell, supercells of some thousands of spins): 23 s on 16 vCPUs (Intel Xeon).", "Together these used 6.0 vCPU-hours."]}}